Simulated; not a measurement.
{"series": "The ideal strength of WC-type TaN in tension along [0 0 0 1], by pressure", "what_changes": "the hydrostatic pressure", "about": "These values are gathered from the members' own records, and the series may have further members that aren't given here. A pair of members is compared in the methods that have both. The methods disagree on it if two put it in opposite orders, each by more than any stated margin, and it's otherwise too close to tell if one is within that margin. Signs are counted likewise. A percentage is null where the mean size is within the margin. Agreement between methods doesn't show that they're right.", "quantities": [{"quantity": "the peak stress, in GPa", "methods_and_checks": [{"for": ["-2 GPa", "4 GPa", "8 GPa"], "about": "The ideal strength is the first peak of the true stress against the engineering strain, along a path that keeps the cell's periodicity and the symmetry that the load leaves. It is an upper bound for a crystal with no defects, and real ones usually fail far below it. Each functional followed its own path in VASP 6.6.1 (a patched build). Values of this sort haven't been checked against measurements."}, {"for": ["0 GPa"], "about": "The ideal strength is the first peak of the true stress against the engineering strain, along a path that keeps the cell's periodicity and the symmetry that the load leaves. It is an upper bound for a crystal with no defects, and real ones usually fail far below it. Each functional followed its own path in VASP 6.6.1 (a patched build). On the cases calculated so far, the main method missed its check against published measurements, most of them taken from abstracts or at second hand: the limit in tension should be at least the strength of the best whiskers, nanowires and sheets, and was 2.4 times that at the median of 31 axes. But it was over 10% below in 5, mostly fcc metals along [1 1 0], whose measurements are themselves doubtful. Over all, the order was right in 84% of the pairs whose measurements differ by over 30%."}], "members": [{"member": "-2 GPa", "note": "In r²SCAN the path becomes unstable at about 15.0% strain and 85.9 GPa, which is 73% of its highest stress, by a soft phonon at Γ. Beyond that the crystal would leave this path. It may fail there, or turn into a less symmetric form that carries more, which wasn't followed.", "r2SCAN": 118.2, "PBEsol": 115.4, "RPBE": 102.1}, {"member": "0 GPa", "note": "In r²SCAN the path becomes unstable at about 15.2% strain and 88.2 GPa, which is 73% of its highest stress, by a soft phonon at Γ. Beyond that the crystal would leave this path. It may fail there, or turn into a less symmetric form that carries more, which wasn't followed.", "r2SCAN": 121.0, "PBEsol": 118.1, "RPBE": 104.8}, {"member": "4 GPa", "note": "In r²SCAN the path becomes unstable at about 15.6% strain and 92.9 GPa, which is 74% of its highest stress, by a soft phonon at Γ. Beyond that the crystal would leave this path. It may fail there, or turn into a less symmetric form that carries more, which wasn't followed.", "r2SCAN": 126.4, "PBEsol": 123.4, "RPBE": 110.3}, {"member": "8 GPa", "note": "In r²SCAN the path becomes unstable at about 16.1% strain and 97.7 GPa, which is 74% of its highest stress, by a soft phonon at Γ. Beyond that the crystal would leave this path. It may fail there, or turn into a less symmetric form that carries more, which wasn't followed.", "r2SCAN": 131.7, "PBEsol": 128.4, "RPBE": 115.6}], "agreement": {"margin": 0.2, "all methods": {"on_each_member's_sign": {"agree": 4, "disagree": 0}, "on_each_pair's_order": {"agree": 6, "disagree": 0}}, "PBEsol against r2SCAN": {"on_each_member's_sign": {"agree": 4, "disagree": 0}, "on_each_pair's_order": {"agree": 6, "disagree": 0}, "mean_difference": -3.0, "mean_absolute_difference_as_percent_of_the_mean_size": 2.4, "mean_absolute_difference_in_changes_between_members_as_percent_of_their_mean_size": 3.5}, "RPBE against r2SCAN": {"on_each_member's_sign": {"agree": 4, "disagree": 0}, "on_each_pair's_order": {"agree": 6, "disagree": 0}, "mean_difference": -16.1, "mean_absolute_difference_as_percent_of_the_mean_size": 13.0, "mean_absolute_difference_in_changes_between_members_as_percent_of_their_mean_size": 0.7}}}, {"quantity": "the strain at the peak, in per cent", "methods_and_checks": [{"for": ["-2 GPa", "4 GPa", "8 GPa"], "about": "The ideal strength is the first peak of the true stress against the engineering strain, along a path that keeps the cell's periodicity and the symmetry that the load leaves. It is an upper bound for a crystal with no defects, and real ones usually fail far below it. Each functional followed its own path in VASP 6.6.1 (a patched build). Values of this sort haven't been checked against measurements."}, {"for": ["0 GPa"], "about": "The ideal strength is the first peak of the true stress against the engineering strain, along a path that keeps the cell's periodicity and the symmetry that the load leaves. It is an upper bound for a crystal with no defects, and real ones usually fail far below it. Each functional followed its own path in VASP 6.6.1 (a patched build). On the cases calculated so far, the main method missed its check against published measurements, most of them taken from abstracts or at second hand: the limit in tension should be at least the strength of the best whiskers, nanowires and sheets, and was 2.4 times that at the median of 31 axes. But it was over 10% below in 5, mostly fcc metals along [1 1 0], whose measurements are themselves doubtful. Over all, the order was right in 84% of the pairs whose measurements differ by over 30%."}], "members": [{"member": "-2 GPa", "note": "In r²SCAN the path becomes unstable at about 15.0% strain and 85.9 GPa, which is 73% of its highest stress, by a soft phonon at Γ. Beyond that the crystal would leave this path. It may fail there, or turn into a less symmetric form that carries more, which wasn't followed.", "r2SCAN": 32.5, "PBEsol": 32.5, "RPBE": 30.0}, {"member": "0 GPa", "note": "In r²SCAN the path becomes unstable at about 15.2% strain and 88.2 GPa, which is 73% of its highest stress, by a soft phonon at Γ. Beyond that the crystal would leave this path. It may fail there, or turn into a less symmetric form that carries more, which wasn't followed.", "r2SCAN": 32.5, "PBEsol": 32.5, "RPBE": 30.0}, {"member": "4 GPa", "note": "In r²SCAN the path becomes unstable at about 15.6% strain and 92.9 GPa, which is 74% of its highest stress, by a soft phonon at Γ. Beyond that the crystal would leave this path. It may fail there, or turn into a less symmetric form that carries more, which wasn't followed.", "r2SCAN": 32.5, "PBEsol": 32.5, "RPBE": 32.5}, {"member": "8 GPa", "note": "In r²SCAN the path becomes unstable at about 16.1% strain and 97.7 GPa, which is 74% of its highest stress, by a soft phonon at Γ. Beyond that the crystal would leave this path. It may fail there, or turn into a less symmetric form that carries more, which wasn't followed.", "r2SCAN": 32.5, "PBEsol": 32.5, "RPBE": 32.5}], "agreement": {"margin": 2.0, "all methods": {"on_each_member's_sign": {"agree": 4, "disagree": 0}, "on_each_pair's_order": {"agree": 0, "disagree": 0, "too_close_to_tell": 6}}, "PBEsol against r2SCAN": {"on_each_member's_sign": {"agree": 4, "disagree": 0}, "on_each_pair's_order": {"agree": 0, "disagree": 0, "too_close_to_tell": 6}, "mean_difference": 0.0, "mean_absolute_difference_as_percent_of_the_mean_size": 0.0, "mean_absolute_difference_in_changes_between_members_as_percent_of_their_mean_size": null}, "RPBE against r2SCAN": {"on_each_member's_sign": {"agree": 4, "disagree": 0}, "on_each_pair's_order": {"agree": 0, "disagree": 0, "too_close_to_tell": 6}, "mean_difference": -1.25, "mean_absolute_difference_as_percent_of_the_mean_size": 3.8, "mean_absolute_difference_in_changes_between_members_as_percent_of_their_mean_size": null}}}]}